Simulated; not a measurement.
{"formula": "HfZr2Rh5", "space_group": "Pbam", "property": "orbital make-up of the electronic states", "method": {"name": "r²SCAN, with Löwdin's projections of the states", "program": "our DFT code", "known_error": "In our tests on 61 crystals, our DFT code and VASP agreed within 0.05 eV on a centre and 1 point on a share nine times in ten, but another choice of orbitals often changes a share by 10 to 60% of itself, and typically moves a centre by 0.1 eV, or by 0.3 for an early metal's d and 0.7 for a metal's p."}, "notes": ["Our DFT code projects the states on free atoms' orbitals, made orthogonal by Löwdin's method, and our own script averages over energy, so counts and shares are approximate.", "A shell's centre is the mean energy of the middle 80% of its filled states, over all its element's atoms, and its marks are the means around their 10% and 90% points. Its count includes its share of the bonds, so a formally empty shell has one too.", "Energies are from the Fermi level, and states are counted down to −12 eV, or −17 for Hf 5d and Zr 4d. A shell may have gaps between its marks, so its centre is a mean and needn't be a level. Weight in a distant band can pull a mark far out, and the centre too.", "Densities of states are of both spins, and are converged to about 5%, except beside narrow peaks and in dips. Those at the Fermi level are averaged over about 0.1 eV, so beside a steep edge they take in its tail.", "The rest of the states lies in shells that aren't named, such as most elements' outer s, or in no orbital, as between the atoms. Most metals' empty p shells aren't projected on, so their neighbours' counts and shares take in part of that weight.", "These states are calculated without spin–orbit coupling, which would split Hf 5d."], "structure": {"cell": {"a": 5.605, "b": 10.915, "c": 4.266}, "sites": [["Hf", "2a", 0, 0, 0], ["Zr", "4h", 0.1572, 0.3539, 0.5], ["Rh", "2c", 0, 0.5, 0], ["Rh", "4g", 0.0982, 0.7569, 0], ["Rh", "4h", 0.1836, 0.1071, 0.5]], "relaxed_in": "r²SCAN", "starting_structure": "a guess, made by putting other elements into another crystal's structure, and relaxing or resizing it with learned potentials"}, "values": {"filled_shells": {"Hf 5d": {"electrons_per_atom": 2.8, "centre_eV": -3.13, "lower_mark_eV": -4.7, "upper_mark_eV": -1.0}, "Zr 4d": {"electrons_per_atom": 2.9, "centre_eV": -3.02, "lower_mark_eV": -4.7, "upper_mark_eV": -0.8}, "Rh 4d": {"electrons_per_atom": 8.3, "centre_eV": -2.75, "lower_mark_eV": -4.4, "upper_mark_eV": -1.0}}, "states_at_the_fermi_level_per_eV_per_atom": 0.39, "mean_states_per_eV_per_atom_in_ranges_from_the_fermi_level": {"−1.5 to 0 eV": 0.83, "−0.3 to 0 eV": 0.54, "0 to 0.3 eV": 0.3, "0 to 1.5 eV": 0.55}, "shares_at_the_fermi_level_percent": {"Rh 4d": 51, "Zr 4d": 21, "Hf 5d": 8, "the rest": 20}, "states_at_the_fermi_level_per_eV_per_atom_of_its_element": {"Hf 5d": 0.24, "Zr 4d": 0.34, "Rh 4d": 0.32}}, "ground_state": {"method": "r²SCAN", "program": "our DFT code", "energy_above_hull_meV_per_atom": 0, "magnetic_order": "none"}, "notes_on_the_results": {"notes": ["Within 1.5 eV of the Fermi level the density of states, per eV and atom and averaged over about 0.1 eV, is highest (1.22) at the lower end of that range. Within 1.5 eV of the Fermi level it is lowest (0.24) at +0.30 eV."]}, "run_times": {"this_property": ["Our DFT code, r²SCAN single point with density of states (16 atoms, 224 k-points, 1,152-point k-mesh for the density of states): 2.4 min on 16 vCPUs (Intel Xeon)."]}}